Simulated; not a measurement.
{"formula": "Zr2Mn3Sn", "space_group": "P6_3/mmc", "property": "magnetic ground state among collinear orders", "method": {"name": "r²SCAN", "program": "dft", "known_error": "On metals of V to Ni other than oxides and halides in our tests, it told rightly whether a magnet has a net moment or is an antiferromagnet in 82 of 96, made strong magnets' net moments 14% too large on average, and gave moments to 13 of 22 that have no magnetic order. Its competing phases and elements may have used any of our builds. Put on one zero, their energies agreed within 0.13 meV per atom in nine of ten, but about one magnetic run in fifty ended in another state."}, "notes": ["The moments are spins alone, and a site's is that within a sphere whose radius is about 0.4 of its atom's shortest bond.", "The values with spin–orbit coupling rest on a further run, with no atom moved and the spins started along c. All the others leave it out.", "Plain r²SCAN's moments in the antiferromagnetic metals that we tested were about right where the measured ones are large, but 1 to 2 μB too high where those are about 2 μB or less. Plain r²SCAN also gives moments, small or large, to many metals that have no magnetic order.", "r²SCAN's large moments on Mn made several metals' volumes over 5% too large in our tests."], "caution": "Some of these results are doubtful; see the notes after them.", "values": {"magnetic_order": "antiferromagnetic", "kind_of_order_is_decided_in_this_method": true, "net_moment_μB_per_formula_unit": 0.0, "site_moments_μB": {"Zr": [0.52, -0.52], "Mn": [3.56, -3.56, 3.51, -3.51]}, "with_spin_orbit": {"sizes_of_spin_moments_μB": {"Zr": 0.52, "Mn": 3.54}}, "without_it_on_the_same_k_points": {"sizes_of_spin_moments_μB": {"Zr": 0.52, "Mn": 3.54}}, "list_of_orders": [{"order": "the ground state's order (spins opposed in none of the Mn–Mn pairs at 2.59 Å, 2/3 at 2.86 Å and 1/3 at 4.64 Å)", "energy_meV_per_magnetic_atom": -21}, {"order": "parallel spins on Mn with Zr opposed", "energy_meV_per_magnetic_atom": 0}, {"order": "spins opposed in none of the Mn–Mn pairs at 2.59 Å, 2/3 at 2.86 Å and 2/3 at 4.64 Å", "energy_meV_per_magnetic_atom": 7.1}, {"order": "spins opposed in none of the Mn–Mn pairs at 2.59 Å, none at 2.86 Å and half at 4.64 Å", "energy_meV_per_magnetic_atom": 28}]}, "structure": {"cell": {"a": 5.441, "c": 8.61}, "sites": [["Zr", "4f", "1/3", "2/3", 0.0549], ["Mn", "6h", 0.8244, 0.6488, 0.25], ["Sn", "2a", 0, 0, 0]], "relaxed_in": "r²SCAN", "starting_structure": "a guess, made by putting other elements into a known structure and scaling its cell"}, "ground_state": {"method": "r²SCAN", "program": "dft", "energy_above_hull_meV_per_atom": 18}, "notes_on_the_results": {"notes": ["By their coarse meshes of k-points, the list's energies can be several meV off.", "Spins are parallel out to 2.58 Å, and opposed in 2/3 of the Mn–Mn pairs at 2.87 Å.", "This is the lowest state found from 14 collinear starts. The list's distances and energies, per Mn, are from rougher runs with fewer k-points, on the structure relaxed from parallel spins. With the two compared states relaxed and with the full k-points, this state lies 29 meV per Mn below the state whose large Mn spins are parallel. The list leaves out further states, from +43 up.", "In its magnetic order, a distortion shifts atoms by up to 0.04 Å, which is averaged out in the structure that is given."]}}